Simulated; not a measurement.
{"formula": "Sb7O5F11", "space_group": "C2", "property": "orbital make-up of the electronic states", "method": {"name": "r²SCAN, with Löwdin's projections of the states", "program": "our DFT code", "known_error": "In our tests on 61 crystals, our DFT code and VASP agreed within 0.05 eV on a centre and 1 point on a share nine times in ten, but another choice of orbitals often changes a share by 10 to 60% of itself, and typically moves a centre by 0.1 eV, or by 0.3 for an early metal's d and 0.7 for a metal's p."}, "notes": ["Our DFT code projects the states on free atoms' orbitals, made orthogonal by Löwdin's method, and our own script averages over energy, so counts and shares are approximate.", "A shell's centre is the mean energy of the middle 80% of its filled states, over all its element's atoms, and its marks are the means around their 10% and 90% points. Its count includes its share of the bonds, so a formally empty shell has one too.", "What a shell has below the lowest energy that is counted, as in the 2s bands of N, O and F, is left out, so its count can be short.", "Energies are from the valence-band top, and states are counted down to −12 eV, or −17 for Sb 5s. A shell may have gaps between its marks, so its centre is a mean and needn't be a level. Weight in a distant band can pull a mark far out, and the centre too.", "The shares of the highest filled and the lowest empty state are means over any states that are degenerate with them. Those within 0.3 eV can differ, since a flatter band nearby can outweigh that state.", "The rest of the states lies in shells that aren't named, such as most elements' outer s, or in no orbital, as between the atoms.", "These states are calculated without spin–orbit coupling, which would split Sb 5p.", "The remaining notes are on the crystal's structure and ground state.", "The gap in r²SCAN is typically 20 to 30% too narrow, by our tests."], "caution": "The crystal's structure or ground state is in some doubt; see the notes after the results.", "values": {"filled_shells": {"Sb 5s": {"electrons_per_atom": 1.6, "centre_eV": -5.32, "lower_mark_eV": -8.8, "upper_mark_eV": -0.2}, "Sb 5p": {"electrons_per_atom": 1.3, "centre_eV": -3.32, "lower_mark_eV": -5.4, "upper_mark_eV": -0.3}, "O 2p": {"electrons_per_atom": 5.0, "centre_eV": -2.8, "lower_mark_eV": -6.8, "upper_mark_eV": -0.5}, "F 2p": {"electrons_per_atom": 5.6, "centre_eV": -3.5, "lower_mark_eV": -5.6, "upper_mark_eV": -2.0}}, "shares_within_0.3_eV_of_the_valence_band_top_percent": {"O 2p": 34, "Sb 5s": 27, "Sb 5p": 20, "F 2p": 18, "the rest": 2}, "shares_within_0.3_eV_of_the_conduction_band_bottom_percent": {"Sb 5p": 75, "F 2p": 6, "O 2p": 4, "Sb 5s": 1, "the rest": 13}, "shares_of_the_highest_filled_state_percent": {"O 2p": 33, "Sb 5p": 26, "Sb 5s": 26, "F 2p": 13, "the rest": 2}, "shares_of_the_lowest_empty_state_percent": {"Sb 5p": 77, "F 2p": 5, "O 2p": 3, "Sb 5s": 1, "the rest": 14}}, "structure": {"cell": {"a": 14.821, "b": 5.618, "c": 9.091, "beta": 103.9}, "sites": [["Sb", "2a", 0, 0, 0], ["Sb", "4c", 0.0687, 0.3197, 0.7304], ["Sb", "4c", 0.1062, 0.8945, 0.4253], ["Sb", "4c", 0.2072, 0.3289, 0.1603], ["O", "2b", 0, 0.0256, 0.5], ["O", "4c", 0.0376, 0.1176, 0.2405], ["O", "4c", 0.0996, 0.2308, 0.9764], ["F", "2b", 0, 0.491, 0.5], ["F", "4c", -0.0031, 0.5924, 0.2108], ["F", "4c", 0.1533, 0.8226, 0.676], ["F", "4c", 0.1774, 0.1854, 0.4912], ["F", "4c", 0.2116, 0.7259, 0.9669], ["F", "4c", 0.2096, -0.0027, 0.2244]], "relaxed_in": "r²SCAN", "starting_structure": "a guess, made by putting other elements into another crystal's structure, and relaxing or resizing it with learned potentials"}, "ground_state": {"method": "r²SCAN", "program": "our DFT code", "energy_above_hull_meV_per_atom": 24, "magnetic_order": "none"}, "notes_on_the_results": {"notes": ["The remaining notes are on the crystal's structure and ground state.", "The crystal's relaxation moved far from the starting structure."]}, "run_times": {"this_property": ["Our DFT code, r²SCAN single point with density of states (23 atoms, 75 k-points, 847-point k-mesh for the density of states): 2.1 min on 16 vCPUs (AMD EPYC)."]}}